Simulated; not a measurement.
{"property": "nucleation of a metal on a surface: a small cluster, flat against heaped", "metal": "Sb", "atoms": 4, "substrate": "α-cristobalite SiO₂(101) with 2.4 OSiMe₃ and 2.4 OH per nm²", "series": ["Sb clusters on α-cristobalite SiO₂(101) with 2.4 OSiMe₃ and 2.4 OH per nm², by the number of atoms", "Clusters of 4 atoms on α-cristobalite SiO₂(101) with 2.4 OSiMe₃ and 2.4 OH per nm², by the metal", "Clusters of 4 Sb atoms, by the substrate"], "slab": "The slab was cut from the bulk crystal, with two sheets of tetrahedra. Its lowest layers are held at the bulk's places, and their cut bonds are capped with H. Its top was annealed with the learned potential PET-MAD-S 1.6, and r²SCAN+rVV10 then chose among several forms. SiMe₃ took the place of H in half of the silanols. Its cell has 160 atoms. The groups are crowded, and this is one of several ways to place them.", "method": "Plane-wave PAW DFT, with a dipole correction, a 2×2 k-mesh and 0.03 eV of Gaussian smearing, from which the energies are extrapolated to none. r²SCAN+rVV10 (cutoff 570 eV) chose the structures. PBEsol (510 eV) and rev-vdW-DF2 (510 eV) relaxed those again wherever they give a value, with no wider search. All are on r²SCAN+rVV10's lattice. HSE06+D3(BJ) (510 eV) gives single points on r²SCAN+rVV10's structures. In the DFT code each final energy had a search for lower electronic states with collinear spins, which doesn't try every magnetic order. There is no spin–orbit, zero-point or thermal term, and no vibrations were calculated. The free atom is in each method's lowest state, which needn't be the real atom's.", "search": "The learned potentials PET-MAD-S v1.6.0 and PET-OMat-S v1.0.0 (with D3) and a third one relaxed 522 random, grown and altered starts, some of them as deep as the lone adatom, and any that split or came within 4.3 Å of its periodic image was dropped. r²SCAN+rVV10 at 450 eV on a 1×1 k-mesh shifted off Γ began to relax 24 of their low structures, and went on with 7, of which 4 had the full settings. A potential also chose some of the relaxations' steps, but every structure here ends on DFT's own forces (at most 0.06 eV/Å, or 0.08 in the other relaxed methods).", "definitions": "A cluster is heaped if an atom sits on top of others, or stands over 1.2 Å above one and clearly further from the slab, so an upright one counts. Any other is called flat, and can be tilted, puckered or even three-dimensional. Either may be a saddle. One under which a bond of the slab has parted counts apart, as reacted. Reactions, alloying and defects weren't searched for. But for their difference, the energies are of the lower of flat and heaped, and a positive binding is a gain.", "known_errors": "This method missed our own marks against measurements. In r²SCAN+rVV10, dimers' binding on metals had a median error of 47% (0.09 eV; always guessing the measured median gives 34%), too strong in 6 of 14, with the right sign in 10 of 11 changes over 0.1 eV. Lone atoms' binding, nearly all on metals, had a median error of 26% (0.53 eV; always guessing the measured median gives 15%), too strong in 21 of 26, with the right sign in 48 of 62 changes over 0.1 eV. Whether the flat cluster of six is the lower gave the observed wetting in 50 of 59 pairs, and wrongly said 'wets' in 9 and 'does not wet' in 0, while guessing that metals alone are wetted gets 50. No nitride, silica or passivated face was among these. A search of twice the effort from another seed, on 25 random pairs of this sort, ended over 0.1 eV lower for 8 of 129 structures and as much higher for 1 (by at most 1.2 eV, or 11% of that one's binding against free atoms). It found 6 forms that the first hadn't, and missed 3. With a denser mesh (and a metal one layer thicker) or a wider sheet, the binding per atom of 12 clusters of four against free atoms moved by at most 0.09 eV (2%). Heaped less flat moved by at most 0.11 eV (10% of its mean size), but for one case whose new search missed the lowest heap, by 2.0 eV.", "doubts": ["Some of these results are doubtful; see the notes after them."], "note": "Its flat form's atoms differ in height by 1.6 Å, so that form isn't a level layer.", "energies_eV": {"heaped less flat, for the whole cluster (positive if flat is lower)": {"r²SCAN+rVV10": -1.76, "PBEsol": -1.97, "rev-vdW-DF2": -1.81, "HSE06+D3(BJ)": -1.84}, "binding per atom, against lone adatoms": {"r²SCAN+rVV10": 2.13, "PBEsol": 2.63, "rev-vdW-DF2": 2.28, "HSE06+D3(BJ)": 2.07}, "binding of the last atom, against a lone adatom": {"r²SCAN+rVV10": 3.58, "PBEsol": 4.34, "rev-vdW-DF2": 3.75}, "binding per atom, against free atoms": {"r²SCAN+rVV10": 2.37, "PBEsol": 2.65, "rev-vdW-DF2": 2.52, "HSE06+D3(BJ)": 2.46}, "binding against two clusters, of 2 and 2 atoms": {"r²SCAN+rVV10": 3.17, "PBEsol": 3.43, "rev-vdW-DF2": 2.87, "HSE06+D3(BJ)": 3.14}}, "agreement_on_the_sign": {"heaped less flat, for the whole cluster (positive if flat is lower)": "all 4 methods agree", "binding per atom, against lone adatoms": "all 4 methods agree"}, "structures_in_r²SCAN+rVV10": {"surface_cell_ang": [[12.86, 0.0], [-2.05, 12.69]], "flat": {"shape": "planar", "raised_atoms": 0, "distances_between_neighbours_ang": [2.77, 2.77, 2.77, 2.77], "each_atom's_nearest_in_the_slab_ang": ["H 3.57", "H 3.20", "H 3.49", "H 3.25"], "heights_over_the_clean_slab's_highest_atom_but_H_ang": [2.57, 2.9, 3.18, 1.6], "largest_move_of_a_slab_atom_but_H_ang": 0.2, "bader_charge_e": 0.07, "atoms'_Hirshfeld_moments_muB": [-0.6, 0.6, -0.6, 0.6], "moment_of_the_cell_muB": 0.0, "highest_filled_and_lowest_empty_level_on_the_mesh_from_the_vacuum_eV": [-5.09, -3.75], "binding_within_the_cluster_lifted_off_and_frozen_eV": 7.32, "binding_of_that_frozen_cluster_to_the_slab_eV": 0.42, "distance_to_its_periodic_image_ang": 10.1, "atoms_from_its_middle_ang": ["Sb -1.38 -1.35 0.01", "Sb -1.28 1.40 0.33", "Sb 1.46 1.10 0.62", "Sb 1.20 -1.16 -0.96"], "nearest_slab_atoms_ang": ["H -0.53 1.55 -2.77", "H -0.55 -2.34 -3.43", "H 3.02 0.89 -3.05", "H 2.06 -4.00 -2.74", "H 0.85 0.95 -3.69", "H 1.33 3.84 -1.55", "H 4.05 1.46 -1.72", "H -2.69 -3.43 -2.58", "H -4.11 -3.07 -1.60", "H -3.38 -0.04 -2.70", "H 4.37 -0.10 -2.50"]}, "heaped": {"shape": "three-dimensional", "raised_atoms": 1, "distances_between_neighbours_ang": [2.82, 2.82, 2.82, 2.82, 2.83, 2.83], "each_atom's_nearest_in_the_slab_ang": ["H 3.28", "H 3.09, H 3.14, H 3.23, H 3.33", "H 3.38", "H 3.49"], "heights_over_the_clean_slab's_highest_atom_but_H_ang": [0.81, 0.55, 2.85, 2.45], "largest_move_of_a_slab_atom_but_H_ang": 0.51, "bader_charge_e": 0.07, "atoms'_Hirshfeld_moments_muB": [0.0, 0.0, 0.0, 0.0], "moment_of_the_cell_muB": 0.0, "highest_filled_and_lowest_empty_level_on_the_mesh_from_the_vacuum_eV": [-5.55, -2.03], "binding_within_the_cluster_lifted_off_and_frozen_eV": 9.06, "binding_of_that_frozen_cluster_to_the_slab_eV": 0.44, "distance_to_its_periodic_image_ang": 10.6, "atoms_from_its_middle_ang": ["Sb -1.18 0.94 -0.85", "Sb 1.18 -0.59 -1.12", "Sb 0.78 0.98 1.19", "Sb -0.78 -1.33 0.78"], "nearest_slab_atoms_ang": ["H -0.87 -2.33 -2.64", "H 3.64 1.22 -1.85", "H 1.74 2.55 -1.65", "H -1.01 3.58 -2.79", "H -3.24 -1.50 -1.69", "H 1.23 -3.92 -1.30"]}}, "states_in_HSE06+D3(BJ)": {"flat": {"moment_of_the_cell_muB": 0.0, "highest_filled_and_lowest_empty_level_on_the_mesh_from_the_vacuum_eV": [-5.28, -3.59]}, "heaped": {"moment_of_the_cell_muB": 0.0, "highest_filled_and_lowest_empty_level_on_the_mesh_from_the_vacuum_eV": [-5.77, -1.81]}, "clean slab": {"band_edges_from_the_vacuum_on_a_2x2_mesh_through_Gamma_eV": [-7.51, -0.78]}, "D3's_part_of_heaped_less_flat_which_can_jump_with_coordination_eV": -0.12}, "lone_adatom": {"binding_against_the_free_atom_eV": {"r²SCAN+rVV10": 0.24, "PBEsol": 0.02, "rev-vdW-DF2": 0.24, "HSE06+D3(BJ)": 0.38}, "in_r²SCAN+rVV10": {"each_atom's_nearest_in_the_slab_ang": ["H 3.01, H 3.09, H 3.15, H 3.41, H 3.41"], "heights_over_the_clean_slab's_highest_atom_but_H_ang": [-1.04], "largest_move_of_a_slab_atom_but_H_ang": 0.35, "bader_charge_e": 0.07, "atoms'_Hirshfeld_moments_muB": [2.6], "moment_of_the_cell_muB": 3.0, "highest_filled_and_lowest_empty_level_on_the_mesh_from_the_vacuum_eV": [-5.12, -2.84]}}, "free_atom's_unpaired_electrons": {"r²SCAN+rVV10": 3.0, "PBEsol": 3.0, "rev-vdW-DF2": 3.0, "HSE06+D3(BJ)": 3.0}, "clean_slab_in_r²SCAN+rVV10": {"band_edges_from_the_vacuum_on_a_2x2_mesh_through_Gamma_eV": [-6.86, -0.93]}, "other_runs": "Those of the lone adatom, the clean slab and the other references are in this pair's record of two atoms, and each smaller cluster's in its own.", "notes_on_the_results": {"doubts": ["The lone adatom lies 1.0 Å below the slab's highest atom but H, and so in the surface or a hollow of it.", "Under the heaped cluster of 3, a slab atom over 4.5 Å away moved by 0.4 Å, so its energy may include a change of the surface itself.", "An atom of the heaped cluster of 3 lies 1.0 Å below the slab's highest atom but H, and so in the surface or a hollow of it.", "Under the heaped cluster, a slab atom over 4.5 Å away moved by 0.5 Å, so its energy may include a change of the surface itself.", "In r²SCAN+rVV10 the lone adatom has sunk into the surface, while 4 of the 4 atoms of the cluster that the energies use lie over 1.5 Å higher. So its bindings against lone adatoms include the cost of bringing those up, and don't say how atoms bind when they meet on top of the surface.", "The lowest clusters of 2 and 3 lie at another depth than this size's, by over 1.5 Å. So a binding that counts from such a one includes a change of place, and can be large and of either sign."]}, "run_times": ["relaxations with a learned potential, and not DFT, 5 runs (164 atoms): 1 to 30 s each on one shared H100.", "search for a cluster's structures on the learned potential PET-MAD-S v1.6.0 (164 atoms): 1,344 s on 8 vCPUs (AMD EPYC).", "search for a cluster's structures on the learned potential PET-OMat-S v1.0.0 (164 atoms): 1,550 s on 8 vCPUs (AMD EPYC).", "r²SCAN+rVV10 points of a first look at a cluster, in the DFT code, 7 runs (164 atoms): 12 to 14 s each on one H100.", "r²SCAN+rVV10 points of a first look at a cluster (first steps chosen on PET-OMat-S v1.0.0, corrected to them), in the DFT code, 8 runs (164 atoms): 20 to 36 s each on one H100.", "r²SCAN+rVV10 points of a first look at a cluster (first steps chosen on PET-MAD-S v1.6.0, corrected to them), in the DFT code, 9 runs (164 atoms): 22 to 40 s each on one H100.", "r²SCAN+rVV10 points that relax a cluster, in the DFT code, 6 runs (164 atoms): 11 to 15 s each on one H100.", "r²SCAN+rVV10 points that relax a cluster (first steps chosen on PET-MAD-S v1.6.0, corrected to them), in the DFT code (164 atoms): 20 s on one H100.", "r²SCAN+rVV10 points that relax a cluster, with the search for lower states, in the DFT code, 4 runs (164 atoms): 18 to 70 s each on one H100.", "search for a cluster's structures at the lone adatom's depth, on the learned potential PET-MAD-S v1.6.0, 2 runs (164 atoms): 511 to 546 s each on 16 vCPUs (Intel Xeon).", "search for a cluster's structures at the lone adatom's depth, on the learned potential PET-OMat-S v1.0.0, 2 runs (164 atoms): 371 to 373 s each on 16 vCPUs (Intel Xeon).", "PBEsol points that relax a cluster, with the search for lower states, in the DFT code, 2 runs (164 atoms): 26 to 30 s each on one H100.", "rev-vdW-DF2 points that relax a cluster, with the search for lower states, in the DFT code, 2 runs (164 atoms): 23 to 28 s each on one H100.", "HSE06+D3(BJ) single point of a cluster on its slab, with the search for lower states, in the DFT code, 2 runs (164 atoms): 64 to 83 s each on one H100.", "r²SCAN+rVV10 single points of a cluster lifted off its slab, with the search for lower states, in the DFT code, 2 runs (4 atoms): 9 to 10 s each on one H100."]}